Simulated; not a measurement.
{"title": "Ordered monolayers of R–PO(OH)₂ (R = butyl) on bare rutile SnO₂(110)", "method": "Plane-wave PAW DFT in VASP 6.6.1, at 0 K with no vibrations. rev-vdW-DF2 relaxed the structures, and r²SCAN+rVV10, optB88-vdW and BEEF-vdW are single points on those. The three vdW-DFs use VASP's recommended PAW datasets at 500 eV, and r²SCAN+rVV10 harder ones at 600 eV. The single points have real-space projectors, a dipole correction and on a metal a finer mesh of k-points than the relaxations. Smearing is Gaussian, of 0.15 eV on a metal and otherwise 0.03, and energies are extrapolated to none. At each density, rigid molecules with extended chains were packed from random starts, the learned potential PET-MAD-S with D3 relaxed and varied the best of those, and DFT relaxed the lowest few. The free molecule is the lowest of up to four conformers, with its chain extended. A second search on the potential began from the lowest arrangements of the heads and their protons that it had found with ethyl tails. Where a layer seemed to lie too high it had a further start, which was built from a like layer with another tail or on a like face, or came from a longer search on the potential.", "known_errors": "This kind of calculation missed our marks against measured monolayers, each of which was compared at its measured density, or else at the one with the lowest energy per molecule. For 33 layers the change of work function was off by 0.5 to 0.6 eV (69 to 87%, by the functional), mostly too negative, which is about as poor as guessing one value. Only 8 of those were measured from a clean face, and there rev-vdW-DF2 was off by 0.4 eV (56%). The tilts of 22 were off by 23° (109%), mostly too large. The thicknesses of 13 were off by 18%, and the densities of 18 by 19%, both mostly too small. The energies are unchecked. A second, harder search of 55 random layers found a packing over 0.1 eV lower for 3 of them, by up to 0.3 eV (16%). It moved their changes of work function, which depend strongly on the packing, by about 0.14 eV (12%) on average, and by up to 1.6 eV. Finer k-points moved 16 layers' energies by at most 0.02 eV (0.3% on average). The layer is a perfect crystal with at most three molecules in its cell, on a flat face. So small a cell can space the heads unevenly, which overstates a layer's crowding. A real layer has disordered chains, domains and pinholes, and may rebuild the face, as thiolates do on Cu, Ag and Au by binding adatoms. The search started from the stated form of the head, with acidic protons free to move, so another form may be lower. No barrier to forming the layer, or to its falling apart, was calculated. The energies leave out the entropy that a gas loses on binding, and any solvent, so they don't by themselves say which density forms. ", "face": {"name": "bare rutile SnO₂(110)", "made": "The slab was cut from the bulk crystal, with 4 trilayers, of which the lowest 2 are held. Its back is bare and relaxed. It keeps the lattice constants of r²SCAN+rVV10, and was relaxed again in each layer's own cell.", "caveat": "Binding on this face changes with the number of layers. On the bare slab, split water is bound about 0.1 eV (6%) more weakly than with five or six."}, "molecule": {"formula": "C₄H₁₁O₃P", "smiles": "OP(=O)(O)CCCC", "R": "butyl"}, "equation": "R–PO(OH)₂ → RPO₃H* + H*", "notation": "* marks what is on the face, and a negative energy is downhill from the clean face and the gas. The H* is on one of the face's anions. A tilt is from the face's normal, and the thickness runs from the clean face's highest atom to each molecule's highest, both other than H, and is averaged over the cell's molecules. The change of work function is that of the vacuum level over the face, against that under the slab. It leaves out band bending.", "layers": [{"molecules_per_nm²": 4.66, "area_per_molecule_Å²": 21.5, "molecules_in_the_cell": 2, "k_points": "3×3", "energy_of_the_equation_per_molecule_eV": {"rev-vdW-DF2": -2.82, "r²SCAN+rVV10": -3.15, "optB88-vdW": -3.08, "BEEF-vdW": -2.26}, "energy_per_area_in_rev-vdW-DF2_eV_per_nm²": -13.1, "change_of_work_function_eV": {"rev-vdW-DF2": -2.18, "r²SCAN+rVV10": -2.22, "optB88-vdW": -2.17, "BEEF-vdW": -2.1}, "tilt_of_each_tail_degrees": [43, 28], "thickness_Å": 6.8, "gauche_bonds_within_the_cell's_tails": 0, "each_molecule's_bonds_to_the_face_Å": ["none", "O–Sn 2.11, O–Sn 2.14"], "packings_relaxed_with_the_potential": 476, "DFT's_other_packings_above_it_eV_per_molecule": [0.0, 0.34], "notes_on_the_results": {"doubts": ["Not every molecule has a bond to the face, going by distances.", "Protons moved as it relaxed. In each cell the molecules have given 1 to the face, where by the equation they give 2. The values are of the relaxed structure."]}}, {"molecules_per_nm²": 3.11, "area_per_molecule_Å²": 32.2, "molecules_in_the_cell": 2, "k_points": "2×3", "energy_of_the_equation_per_molecule_eV": {"rev-vdW-DF2": -3.51, "r²SCAN+rVV10": -3.95, "optB88-vdW": -3.77, "BEEF-vdW": -2.96}, "energy_per_area_in_rev-vdW-DF2_eV_per_nm²": -10.9, "change_of_work_function_eV": {"rev-vdW-DF2": -1.59, "r²SCAN+rVV10": -1.63, "optB88-vdW": -1.58, "BEEF-vdW": -1.52}, "tilt_of_each_tail_degrees": [66, 60], "thickness_Å": 4.6, "gauche_bonds_within_the_cell's_tails": 0, "each_molecule's_bonds_to_the_face_Å": ["O–Sn 2.07", "O–Sn 2.10, O–Sn 2.14"], "packings_relaxed_with_the_potential": 479, "DFT's_other_packings_above_it_eV_per_molecule": [0.0, 0.01, 0.02], "doubts": ["Some of these results are doubtful; see the notes after them."], "notes_on_the_results": {"doubts": ["A proton has passed between the cell's heads, which hold 0 and 2 acidic H, so the equation gives only their average form."]}}, {"molecules_per_nm²": 2.33, "area_per_molecule_Å²": 42.9, "molecules_in_the_cell": 1, "k_points": "3×3", "energy_of_the_equation_per_molecule_eV": {"rev-vdW-DF2": -3.97, "r²SCAN+rVV10": -4.53, "optB88-vdW": -4.23, "BEEF-vdW": -3.3}, "energy_per_area_in_rev-vdW-DF2_eV_per_nm²": -9.2, "change_of_work_function_eV": {"rev-vdW-DF2": -1.22, "r²SCAN+rVV10": -1.24, "optB88-vdW": -1.21, "BEEF-vdW": -1.12}, "tilt_of_each_tail_degrees": [86], "thickness_Å": 3.3, "gauche_bonds_within_the_cell's_tails": 0, "each_molecule's_bonds_to_the_face_Å": ["O–Sn 2.07, O–Sn 2.08"], "packings_relaxed_with_the_potential": 230, "DFT's_other_packings_above_it_eV_per_molecule": [0.01, 0.08], "notes_on_the_results": {"doubts": ["Protons moved as it relaxed. In each cell the molecules have given 2 to the face, where by the equation they give 1. The values are of the relaxed structure."]}}], "between_the_densities": {"molecules_per_nm²_with_the_lowest_energy_per_molecule": {"rev-vdW-DF2": 2.33, "r²SCAN+rVV10": 2.33, "optB88-vdW": 2.33, "BEEF-vdW": 2.33}, "one_density_is_within_0.05_eV_of_the_lowest_in_every_method": true, "energy_of_each_added_molecule_eV": {"from 2.33 to 3.11 per nm²": {"rev-vdW-DF2": -2.1, "r²SCAN+rVV10": -2.2, "optB88-vdW": -2.4, "BEEF-vdW": -1.9}, "from 3.11 to 4.66 per nm²": {"rev-vdW-DF2": -1.4, "r²SCAN+rVV10": -1.5, "optB88-vdW": -1.7, "BEEF-vdW": -0.9}}, "note": "An added molecule's energy is a small difference between two layers, which magnifies their errors several times."}, "structure_of_one_layer": {"molecules_per_nm²": 3.11, "cell_Å": [[-9.087, 1.833, 0.0], [1.224, -7.332, 0.0], [0.0, 0.0, 42.0]], "atoms_Å": ["O -4.55 0.92 1.00 held", "Sn -2.62 -1.83 2.57 held", "Sn -2.01 -5.50 2.16 held", "O -2.03 0.10 2.29 held", "O -3.22 -3.77 2.29 held", "O -4.55 0.92 3.62 held", "O -2.62 -1.83 4.56 held", "Sn -4.55 0.92 5.63 held", "Sn -3.93 -2.75 5.90 held", "O -2.76 -4.42 5.74 held", "O -1.26 -6.58 5.75 held", "O -2.62 -1.83 7.17 held", "O -4.55 0.91 7.77", "Sn -2.62 -1.84 9.25", "Sn -2.01 -5.50 9.09", "O -2.06 0.14 9.19", "O -3.18 -3.82 9.16", "O -4.53 0.93 10.45", "O -0.04 -0.02 11.31", "Sn -4.53 0.87 12.53", "Sn -3.89 -2.76 12.68", "O -2.75 -4.48 12.70", "O -1.26 -6.59 12.58", "O -2.62 -1.82 13.98", "O -0.70 -4.58 1.00 held", "Sn -0.00 -0.00 2.57 held", "Sn 0.61 -3.67 2.16 held", "O -7.27 -3.56 2.29 held", "O -0.60 -1.94 2.29 held", "O -0.70 -4.58 3.62 held", "O -0.00 0.00 4.56 held", "Sn -0.70 -4.58 5.63 held", "Sn -1.31 -0.92 5.90 held", "O -0.14 -2.59 5.74 held", "O -7.72 -2.91 5.75 held", "O -0.00 -0.00 7.17 held", "O -0.69 -4.60 7.77", "Sn -0.00 -0.01 9.24", "Sn 0.61 -3.67 9.10", "O -7.30 -3.52 9.22", "O -0.56 -1.99 9.17", "O -0.72 -4.57 10.46", "O -5.18 -3.67 11.31", "Sn -0.68 -4.60 12.53", "Sn -1.32 -0.95 12.67", "O -0.11 -2.62 12.63", "O -7.71 -2.91 12.50", "O 0.01 0.05 13.94", "O -7.17 -0.92 1.00 held", "Sn -5.24 -3.67 2.57 held", "Sn -5.86 -0.00 2.16 held", "O -4.65 -1.73 2.29 held", "O -5.84 -5.60 2.29 held", "O -7.17 -0.92 3.62 held", "O -5.24 -3.67 4.56 held", "Sn -7.17 -0.92 5.63 held", "Sn -6.56 -4.58 5.90 held", "O -6.61 1.08 5.74 held", "O -5.10 -1.08 5.75 held", "O -5.24 -3.67 7.17 held", "O -7.16 -0.92 7.77", "Sn -5.23 -3.66 9.25", "Sn -5.86 -0.00 9.11", "O -4.68 -1.68 9.19", "O -5.81 -5.65 9.20", "O -7.18 -0.91 10.45", "O -2.58 -1.90 11.30", "Sn -7.14 -0.93 12.53", "Sn -6.55 -4.58 12.54", "O -6.60 1.07 12.48", "O -5.09 -1.11 12.46", "O -5.31 -3.64 13.96", "O -2.48 -4.86 16.19", "P -1.10 -4.17 15.89", "O -0.51 -4.72 14.59", "O -1.31 -2.64 15.92", "C 0.04 -4.60 17.21", "C 0.14 -6.12 17.40", "C 1.26 -6.52 18.36", "C 1.28 -8.03 18.62", "H -1.95 -2.28 15.10", "H -0.28 -4.09 18.13", "H 1.02 -4.17 16.91", "H -0.83 -6.50 17.77", "H 0.32 -6.60 16.42", "H 1.14 -5.98 19.32", "H 2.23 -6.21 17.93", "H 2.11 -8.31 19.28", "H 0.34 -8.36 19.09", "H 1.37 -8.58 17.67", "O -4.79 0.70 14.65", "P -6.18 0.36 15.36", "O -7.02 1.62 15.52", "O -6.92 -0.79 14.61", "C -5.75 -0.26 17.00", "C -4.91 -1.53 17.08", "C -4.71 -1.95 18.54", "C -3.86 -3.21 18.70", "H -5.20 -4.30 14.72", "H -6.72 -0.39 17.51", "H -5.24 0.58 17.51", "H -3.93 -1.37 16.59", "H -5.41 -2.35 16.52", "H -5.70 -2.11 19.00", "H -4.25 -1.11 19.10", "H -3.78 -3.50 19.76", "H -4.28 -4.05 18.14", "H -2.84 -3.04 18.32", "H 0.59 -0.28 14.70", "H -2.80 -5.58 15.54"]}, "run_times": ["rev-vdW-DF2 relaxation of a molecule in VASP, with the learned potential PET-MAD-S choosing the steps, 4 runs (19 atoms): 325 to 1,616 s each on 32 vCPUs (AMD EPYC).", "single points of a molecule in VASP, in rev-vdW-DF2, optB88-vdW, BEEF-vdW (19 atoms): 177 s on 32 vCPUs (Intel Xeon).", "single points of a molecule in VASP, in r²SCAN+rVV10 (19 atoms): 283 s on 32 vCPUs (AMD EPYC).", "search over packings with the learned potential PET-MAD-S and D3, 20 runs (74 to 110 atoms): 754 to 1,959 s each on 32 vCPUs (AMD EPYC, Intel Xeon).", "rev-vdW-DF2 relaxation in VASP, with the learned potential PET-MAD-S choosing the steps, 13 runs (67 to 110 atoms): 437 to 2,115 s each on 32 vCPUs (AMD EPYC, Intel Xeon).", "rev-vdW-DF2 relaxation in VASP, with the learned potential PET-MAD-S choosing the steps, 4 runs (48 atoms): 514 to 831 s each on 16 vCPUs (AMD EPYC).", "single points in VASP, in rev-vdW-DF2, optB88-vdW, BEEF-vdW, 4 runs (67 to 110 atoms): 760 to 1,386 s each on 32 vCPUs (AMD EPYC, Intel Xeon).", "single points in VASP, in r²SCAN+rVV10, 5 runs (48 to 110 atoms): 1,171 to 2,250 s each on 32 vCPUs (AMD EPYC).", "single points in VASP, in rev-vdW-DF2, with spin, 3 runs (67 to 110 atoms): 357 to 938 s each on 32 vCPUs (AMD EPYC).", "single points in VASP, in rev-vdW-DF2, optB88-vdW, BEEF-vdW (48 atoms): 855 s on 16 vCPUs (Intel Xeon).", "search over packings with the learned potential PET-MAD-S and D3, 10 runs (61 to 67 atoms): 212 to 625 s each on 16 vCPUs (AMD EPYC, Intel Xeon)."]}